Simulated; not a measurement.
{"material": "I4/mmm TaNi₂(001) on R3m BaTiO₃(11-20)", "family": "metals on semiconductors and insulators", "design": {"substrate": "BaTiO3 R3m", "film": "TaNi2", "fit": 1}, "method": "One abrupt interface between two stoichiometric slabs in vacuum, at 0 K, with the film strained to the substrate. Indices are on the axes of each space group's standard setting. Each crystal was relaxed beforehand in r²SCAN+rVV10 in VASP. The learned potential PET-MAD ranked its faces and endings, and with D3 chose the arrangement, and but for magnetic metals and some other magnets set the film's thinning and inner displacements and each slab's far face, which DFT holds as they are. r²SCAN+rVV10 in our DFT code (PAW, 480 eV, dipole correction) relaxed up to 6 Å on each side of the interface, and the same atoms of each slab alone, for up to three pairs of endings. The values are those of the pair with the highest work of separation less the cost of its two cuts, which is the potential's less what the bare slabs gain in DFT. Band edges are those of the unstrained bulk crystals in HSE06, plus any spin–orbit shift from r²SCAN in VASP, lined up by the atoms' potentials in each slab's middle, and followed to the interface along any field there.", "check_against_measurements": {"summary": "The barriers were compared with published measurements on 249 pairs, whatever face was measured and with a pair's two barriers related by its measured gap, and were 0.45 eV off for electrons and 0.53 for holes (root mean square), with the largest misses on wide gaps. Their differences between two substrates under one metal beat predicting none, though for electrons only narrowly without the gaps of over 5 eV, but those between two metals on one substrate didn't: they were 0.44 eV off against 0.38, though 70% of those measured at 0.2 eV or more had the right sign. The works were compared with those of 62 pairs, mostly from liquid drops on ceramics or glass and then raised by 28% (the median by which the solid metals' calculated surface energies exceed their liquids' measured surface tensions), and were 0.76 J/m² too high on average, most of all on nitrides, SiC and diamond, and their differences were worse than predicting none (1.04 against 0.54 J/m²). The dipole is unchecked. Where two metals' barriers were calculated to differ by 0.65 eV or more, the measured difference was typically a third of that, so a ranking of metals is the calculation's, and may not hold in real contacts. The 25 electron barriers that were calculated at 0.6 eV or less, with 1.5 eV or more for holes, were 0.5 eV too low on average. About a fifth of the library was added after this comparison: most of its magnets, ordered alloys and semimetals, every crystal of over 24 atoms, and those with Pr, Nd or a noble gas. Eleven electron barriers with those metals, seven of them Cr's, were then 0.77 eV off, or 0.43 without Cr on BN, which was 2.2 eV too low. Three more were stopped unfinished.", "properties": {"electron barrier": {"bar": "missed, with an error in a change of substrate of 0.63 eV, against a bar of 0.40 and 1.31 for predicting no change", "least_change_taken_as_resolved": "0.65 eV"}, "hole barrier": {"bar": "missed, with an error in a change of substrate of 0.80 eV, against a bar of 0.40 and 1.71 for predicting no change", "least_change_taken_as_resolved": "0.8 eV"}}, "failed": {"a barrier's change between two metals on one substrate": "an error of 0.44 eV, against a bar of 0.40 and 0.38 for predicting no change", "work of separation": "an error in a change of 1.04 J/m², against a bar of 0.45 and 0.54 for predicting no change"}}, "known_limit": "Against measurements of liquid metals on crystals with a gap, this method's works of separation did worse than predicting no change. They are those of ideal, clean faces, and can be many times the measured ones, above all on diamond, SiC and nitrides.", "warnings": ["Nothing tests how far the two crystals would react in time, or whether this interface could be grown. Other faces, endings or oxygen contents can give very different values."], "caution": "Some of these results are doubtful; see the notes after them.", "substrate": {"formula": "BaTiO3", "space_group": "R3m", "lattice_lengths_A": [5.654, 5.654, 6.944], "face": "(11-20)", "cells_in_the_ending": 1, "outer_planes_before_relaxing": "O, BaTiO at 1.4 Å, O₂ at 2.8 Å (the cut goes through a plane of O₂, and leaves it partly filled, with O)", "on_the_relaxed_bare_face": "each element's outermost atom lies at a depth of 0.0 Å for O, 1.0 Å for Ba and 1.2 Å for Ti", "hse06_gap_eV": 3.67, "r2scan_rvv10_gap_without_spin_orbit_coupling_eV": 2.6, "spin_orbit_coupling_included": true, "bare_ionisation_energy_eV": 7.01, "bare_electron_affinity_eV": 3.34}, "film": {"formula": "TaNi2", "space_group": "I4/mmm", "lattice_lengths_A": [3.135, 3.135, 7.807], "face": "(001)", "cells_in_the_ending": 1, "outer_planes_before_relaxing": "Ni, Ta at 1.3 Å, Ni at 2.6 Å", "on_the_relaxed_bare_face": "each element's outermost atom lies at a depth of 0.0 Å for Ni and 1.2 Å for Ta", "note": "The lattice lengths are the unstrained crystal's, and the bare levels the strained film's.", "bare_work_function_eV": 5.2}, "fit": "9 cells of TaNi₂(001) on 4 of BaTiO₃(11-20), with [010] along [1-100], in 90.7 Å² and 221 atoms; the film is strained by +4.1% and −1.6% in the plane and −0.7% along its normal", "values": {"electron_barrier_eV": 0.31, "hole_barrier_eV": 3.36, "work_of_separation_J_per_m2": 1.57, "shortest_distance_across_A": 1.78, "interface_dipole_eV": 1.55}, "standard_errors": {"electron_barrier_eV": 0.2, "hole_barrier_eV": 0.2, "interface_dipole_eV": 0.2}, "definitions": {"electron_barrier_eV": "The substrate's conduction edge less the Fermi level.", "hole_barrier_eV": "The Fermi level less the substrate's valence edge.", "work_of_separation_J_per_m2": "The energy to part the interface into two relaxed slabs, with the film still strained.", "shortest_distance_across_A": "The shortest distance between an atom of the substrate and one of the film.", "interface_dipole_eV": "How far joining raises the film's levels against the substrate's, from where a common vacuum level puts them.", "standard_errors": "Rough allowances for tied endings, a field in a slab, charge in r²SCAN's bands or a semimetal's gap on the k-mesh. They aren't statistical, and leave out the method's own error."}, "search": ["the learned potential PET-MAD, with D3's dispersion, relaxed 32 placings, and has a work of separation of 1.72 J/m² for this one", "BaTiO₃ ends, before relaxing and in one cell of its face, in O, BaTiO at 1.4 Å, O₂ at 2.8 Å (the cut goes through a plane of O₂, and leaves it partly filled, with O)", "TaNi₂ ends, before relaxing and in one cell of its face, in Ni, Ta at 1.3 Å, Ni at 2.6 Å"], "other_endings": [], "bonding": "shortest distance across 1.78 Å (Ni–O, the film's atom first); contacts within 1.17 times their covalent radii and 0.7 Å of both atoms' shortest: Ni–O 11.0 per nm² at 1.78–2.19 Å, Ta–O 3.3 per nm² at 2.00–2.09 Å, Ni–Ti 3.3 per nm² at 2.67–3.03 Å, Ni–Ba 1.1 per nm² at 3.17 Å, Ta–Ti 1.1 per nm² at 3.36 Å, Ta–Ba 2.2 per nm² at 3.81 Å", "structure": {"cell_A": [[-7.988, 5.664, 0.0], [-8.018, -5.664, 0.0], [0.0, 0.0, 44.8]], "symbols": "O Ba Ti O O O Ba Ti O O O Ba Ti O O O Ba Ti O O O Ba Ti O O O Ba Ti O O O Ba Ti O O O Ba Ti O O O Ba Ti O O O Ba Ti O O O Ba Ti O O O Ba Ti O O O Ba Ti O O O Ba Ti O O O Ba Ti O O O Ba Ti O O O Ba Ti O O O Ba Ti O O O Ba Ti O O O Ba Ti O O O Ba Ti O O O Ba Ti O O O Ba Ti O O O Ba Ti O O O Ba Ti O O O Ba Ti O O O Ba Ti O O O Ba Ti O O Ni Ta Ni Ni Ta Ni Ni Ta Ni Ni Ta Ni Ni Ta Ni Ni Ta Ni Ni Ta Ni Ni Ta Ni Ni Ta Ni Ni Ta Ni Ni Ta Ni Ni Ta Ni Ni Ta Ni Ni Ta Ni Ni Ta Ni Ni Ta Ni Ni Ta Ni Ni Ta Ni Ni Ta Ni Ni Ta Ni Ni Ta Ni Ni Ta Ni Ni Ta Ni Ni Ta Ni Ni Ta Ni Ni Ta Ni Ni Ta Ni", "substrate_atoms": 140, "positions_from_the_learned_potential_A": [[-2.04, -1.43, 7.06], [-8.01, 5.64, 8.09], [-10.0, 3.03, 8.31], [-8.04, 2.67, 8.23], [-10.03, 4.16, 9.72], [-10.05, 1.24, 9.57], [-8.0, 2.82, 11.09], [-9.95, 0.08, 11.03], [-0.08, -0.05, 11.03], [-10.04, 1.34, 12.45], [-10.04, 4.17, 12.49], [-7.99, 5.66, 13.88], [-9.96, 2.89, 13.88], [-8.06, 2.77, 13.88], [-10.04, 4.17, 15.28], [-10.04, 1.34, 15.31], [-8.0, 2.83, 16.71], [-9.97, 0.05, 16.71], [-8.06, 5.6, 16.71], [-10.04, 1.34, 18.11], [-10.04, 4.17, 18.14], [-7.99, 5.66, 19.54], [-9.96, 2.89, 19.54], [-8.06, 2.77, 19.54], [-10.02, 4.19, 20.98], [-10.05, 1.36, 21.02], [-7.99, 2.78, 22.35], [-9.99, 0.02, 22.31], [-8.05, 5.59, 22.43], [-10.06, 1.29, 23.85], [-10.06, 4.1, 23.83], [-8.07, 5.45, 25.14], [-10.06, 2.72, 25.23], [-7.95, 2.68, 25.24], [-9.94, 4.03, 26.58], [-6.03, 4.23, 7.06], [-12.02, -0.02, 8.09], [-6.0, 3.03, 8.31], [-4.04, 2.67, 8.23], [-6.03, 4.16, 9.72], [-6.05, 1.24, 9.57], [-4.0, 2.82, 11.09], [-5.95, 0.08, 11.03], [-12.08, -0.05, 11.03], [-6.04, 1.34, 12.45], [-6.03, 4.17, 12.49], [-12.01, -0.0, 13.88], [-5.96, 2.89, 13.88], [-4.06, 2.77, 13.88], [-6.03, 4.17, 15.28], [-6.04, 1.34, 15.31], [-4.0, 2.83, 16.71], [-5.96, 0.05, 16.71], [-12.07, -0.06, 16.71], [-6.04, 1.34, 18.11], [-6.03, 4.17, 18.14], [-12.01, -0.0, 19.54], [-5.96, 2.89, 19.54], [-4.06, 2.77, 19.54], [-6.03, 4.22, 20.98], [-6.03, 1.41, 20.98], [-4.02, 2.78, 22.32], [-5.97, -0.09, 22.33], [-12.06, -0.07, 22.41], [-5.91, 1.37, 23.92], [-5.97, 4.15, 23.85], [-11.99, -0.1, 25.14], [-5.98, 2.79, 25.14], [-11.95, -2.83, 25.51], [-6.12, 4.23, 26.67], [-10.04, -1.43, 7.06], [-8.02, -0.02, 8.09], [-10.02, -2.63, 8.31], [-8.06, -3.0, 8.23], [-10.05, -1.51, 9.72], [-2.04, 1.24, 9.57], [-8.01, -2.84, 11.09], [-1.94, 0.08, 11.03], [-8.08, -0.05, 11.03], [-2.04, 1.34, 12.45], [-10.05, -1.49, 12.49], [-8.01, -0.0, 13.88], [-9.97, -2.78, 13.88], [-8.08, -2.89, 13.88], [-10.05, -1.49, 15.28], [-2.04, 1.34, 15.31], [-8.01, -2.84, 16.71], [-1.96, 0.05, 16.71], [-8.07, -0.06, 16.71], [-2.04, 1.34, 18.11], [-10.05, -1.49, 18.14], [-8.01, -0.0, 19.54], [-9.97, -2.78, 19.54], [-8.08, -2.89, 19.54], [-10.05, -1.48, 20.98], [-2.01, 1.34, 21.04], [-8.0, -2.89, 22.38], [-2.01, -0.05, 22.31], [-8.08, -0.02, 22.35], [-2.09, 1.33, 23.93], [-9.99, -1.55, 23.87], [-8.0, -0.04, 25.06], [-10.03, -2.9, 25.13], [-8.17, -3.18, 25.51], [-9.78, -1.08, 26.7], [-6.04, -1.43, 7.06], [-4.02, -0.02, 8.09], [-6.01, -2.63, 8.31], [-12.05, 2.67, 8.23], [-6.05, -1.51, 9.72], [-14.05, 1.24, 9.57], [-12.0, 2.82, 11.09], [-13.95, 0.08, 11.03], [-4.08, -0.05, 11.03], [-14.04, 1.34, 12.45], [-6.05, -1.49, 12.49], [-4.0, -0.0, 13.88], [-5.97, -2.78, 13.88], [-12.07, 2.77, 13.88], [-6.05, -1.49, 15.28], [-14.04, 1.34, 15.31], [-12.0, 2.83, 16.71], [-13.97, 0.05, 16.71], [-4.07, -0.06, 16.71], [-14.04, 1.34, 18.11], [-6.05, -1.49, 18.14], [-4.0, -0.0, 19.54], [-5.97, -2.78, 19.54], [-12.07, 2.77, 19.54], [-6.04, -1.44, 20.89], [-14.04, 1.36, 21.06], [-12.04, 2.77, 22.41], [-14.0, 0.0, 22.36], [-4.01, -0.05, 22.35], [-14.06, 1.29, 23.94], [-6.06, -1.44, 23.53], [-4.07, -0.23, 25.12], [-6.13, -3.15, 25.54], [-12.02, 2.63, 25.41], [-6.15, -1.42, 26.01], [-2.4, -0.43, 37.74], [-9.95, 3.03, 36.54], [-2.4, -0.43, 35.21], [-9.94, 3.04, 33.95], [-2.39, -0.43, 32.65], [-2.8, 1.78, 31.38], [-2.39, -0.55, 30.14], [-9.91, 3.1, 28.49], [-2.36, -0.14, 27.67], [-8.63, -3.58, 37.74], [-0.18, -0.12, 36.54], [-8.63, -3.57, 35.21], [-0.17, -0.11, 33.95], [-8.63, -3.57, 32.65], [-9.14, -1.36, 31.34], [-8.56, -3.46, 30.06], [-0.19, 0.01, 28.91], [-8.46, -3.67, 27.44], [-6.85, -1.06, 37.74], [-6.41, -3.26, 36.54], [-6.84, -1.06, 35.21], [-6.4, -3.26, 33.95], [-6.84, -1.06, 32.65], [-7.3, 1.19, 31.37], [-6.93, -1.12, 30.13], [-6.32, -3.25, 28.87], [-6.6, -1.1, 27.7], [-5.06, 1.46, 37.74], [-4.62, -0.75, 36.54], [-5.06, 1.46, 35.21], [-4.62, -0.74, 33.95], [-5.06, 1.46, 32.65], [-5.53, 3.65, 31.35], [-5.06, 1.51, 30.13], [-4.57, -0.68, 28.92], [-5.13, 1.41, 27.6], [-11.3, -1.69, 37.74], [-2.84, 1.77, 36.54], [-11.29, -1.69, 35.21], [-2.83, 1.78, 33.95], [-11.29, -1.69, 32.65], [-11.75, 0.55, 31.36], [-11.37, -1.66, 30.03], [-2.82, 1.8, 28.91], [-11.35, -2.09, 27.42], [-9.51, 0.83, 37.74], [-9.07, -1.38, 36.54], [-9.51, 0.83, 35.21], [-9.07, -1.37, 33.95], [-9.5, 0.83, 32.65], [-9.87, 2.98, 31.34], [-9.54, 0.8, 30.04], [-9.11, -1.36, 28.61], [-9.7, 0.92, 27.5], [-7.73, 3.34, 37.74], [-7.29, 1.14, 36.54], [-7.72, 3.35, 35.21], [-7.28, 1.15, 33.95], [-7.72, 3.35, 32.65], [-0.18, -0.07, 31.37], [-7.75, 3.38, 29.93], [-7.3, 1.06, 28.86], [-7.53, 2.75, 27.2], [-13.96, 0.2, 37.74], [-5.5, 3.66, 36.54], [-13.95, 0.2, 35.21], [-5.5, 3.67, 33.95], [-13.95, 0.2, 32.65], [-6.33, -3.3, 31.37], [-13.96, 0.09, 30.07], [-5.58, 3.68, 28.59], [-14.05, 0.46, 27.52], [-4.19, -2.95, 37.74], [-11.73, 0.51, 36.54], [-4.18, -2.95, 35.21], [-11.73, 0.52, 33.95], [-4.18, -2.94, 32.65], [-4.65, -0.74, 31.38], [-12.0, 2.77, 30.01], [-11.77, 0.51, 28.85], [-12.19, 2.38, 27.38]], "relaxed_positions_A": [[-2.04, -1.43, 7.06], [-8.01, 5.64, 8.09], [-10.0, 3.03, 8.31], [-8.04, 2.67, 8.23], [-10.03, 4.16, 9.72], [-10.05, 1.24, 9.57], [-8.0, 2.82, 11.09], [-9.95, 0.08, 11.03], [-0.08, -0.05, 11.03], [-10.04, 1.34, 12.45], [-10.04, 4.17, 12.49], [-7.99, 5.66, 13.88], [-9.96, 2.89, 13.88], [-8.06, 2.77, 13.88], [-10.04, 4.17, 15.28], [-10.04, 1.34, 15.31], [-8.0, 2.83, 16.71], [-9.97, 0.05, 16.71], [-8.06, 5.6, 16.71], [-10.04, 1.34, 18.11], [-10.04, 4.17, 18.14], [-7.99, 5.66, 19.54], [-9.96, 2.89, 19.54], [-8.06, 2.77, 19.54], [-10.01, 4.2, 20.97], [-10.06, 1.37, 21.0], [-7.99, 2.79, 22.35], [-9.99, 0.03, 22.3], [-8.03, 5.6, 22.41], [-10.06, 1.31, 23.85], [-10.05, 4.13, 23.82], [-8.08, 5.45, 25.14], [-10.11, 2.74, 25.2], [-7.92, 2.72, 25.23], [-9.95, 4.01, 26.61], [-6.03, 4.23, 7.06], [-12.02, -0.02, 8.09], [-6.0, 3.03, 8.31], [-4.04, 2.67, 8.23], [-6.03, 4.16, 9.72], [-6.05, 1.24, 9.57], [-4.0, 2.82, 11.09], [-5.95, 0.08, 11.03], [-12.08, -0.05, 11.03], [-6.04, 1.34, 12.45], [-6.03, 4.17, 12.49], [-12.01, -0.0, 13.88], [-5.96, 2.89, 13.88], [-4.06, 2.77, 13.88], [-6.03, 4.17, 15.28], [-6.04, 1.34, 15.31], [-4.0, 2.83, 16.71], [-5.96, 0.05, 16.71], [-12.07, -0.06, 16.71], [-6.04, 1.34, 18.11], [-6.03, 4.17, 18.14], [-12.01, -0.0, 19.54], [-5.96, 2.89, 19.54], [-4.06, 2.77, 19.54], [-6.03, 4.23, 20.97], [-6.04, 1.42, 20.96], [-4.02, 2.79, 22.32], [-5.98, -0.08, 22.33], [-12.05, -0.05, 22.39], [-5.9, 1.38, 23.91], [-5.96, 4.16, 23.83], [-12.0, -0.09, 25.13], [-6.0, 2.82, 25.14], [-11.92, -2.79, 25.51], [-6.09, 4.26, 26.66], [-10.04, -1.43, 7.06], [-8.02, -0.02, 8.09], [-10.02, -2.63, 8.31], [-8.06, -3.0, 8.23], [-10.05, -1.51, 9.72], [-2.04, 1.24, 9.57], [-8.01, -2.84, 11.09], [-1.94, 0.08, 11.03], [-8.08, -0.05, 11.03], [-2.04, 1.34, 12.45], [-10.05, -1.49, 12.49], [-8.01, -0.0, 13.88], [-9.97, -2.78, 13.88], [-8.08, -2.89, 13.88], [-10.05, -1.49, 15.28], [-2.04, 1.34, 15.31], [-8.01, -2.84, 16.71], [-1.96, 0.05, 16.71], [-8.07, -0.06, 16.71], [-2.04, 1.34, 18.11], [-10.05, -1.49, 18.14], [-8.01, -0.0, 19.54], [-9.97, -2.78, 19.54], [-8.08, -2.89, 19.54], [-10.04, -1.46, 20.96], [-2.01, 1.35, 21.02], [-8.0, -2.88, 22.38], [-2.02, -0.05, 22.3], [-8.07, -0.0, 22.34], [-2.08, 1.35, 23.91], [-9.98, -1.54, 23.84], [-8.0, -0.02, 25.05], [-10.02, -2.89, 25.09], [-8.15, -3.12, 25.46], [-9.78, -1.12, 26.72], [-6.04, -1.43, 7.06], [-4.02, -0.02, 8.09], [-6.01, -2.63, 8.31], [-12.05, 2.67, 8.23], [-6.05, -1.51, 9.72], [-14.05, 1.24, 9.57], [-12.0, 2.82, 11.09], [-13.95, 0.08, 11.03], [-4.08, -0.05, 11.03], [-14.04, 1.34, 12.45], [-6.05, -1.49, 12.49], [-4.0, -0.0, 13.88], [-5.97, -2.78, 13.88], [-12.07, 2.77, 13.88], [-6.05, -1.49, 15.28], [-14.04, 1.34, 15.31], [-12.0, 2.83, 16.71], [-13.97, 0.05, 16.71], [-4.07, -0.06, 16.71], [-14.04, 1.34, 18.11], [-6.05, -1.49, 18.14], [-4.0, -0.0, 19.54], [-5.97, -2.78, 19.54], [-12.07, 2.77, 19.54], [-6.04, -1.44, 20.88], [-14.04, 1.37, 21.04], [-12.05, 2.79, 22.41], [-14.01, 0.02, 22.36], [-4.01, -0.04, 22.34], [-14.06, 1.3, 23.94], [-6.06, -1.43, 23.53], [-4.07, -0.19, 25.12], [-6.14, -3.13, 25.53], [-12.03, 2.67, 25.38], [-6.13, -1.38, 26.02], [-2.41, -0.46, 37.76], [-9.95, 3.0, 36.56], [-2.4, -0.46, 35.23], [-9.95, 3.01, 33.97], [-2.4, -0.46, 32.67], [-2.81, 1.73, 31.41], [-2.38, -0.54, 30.15], [-9.92, 3.08, 28.48], [-2.33, -0.14, 27.7], [-8.64, -3.61, 37.76], [-0.18, -0.15, 36.56], [-8.63, -3.6, 35.23], [-0.18, -0.14, 33.97], [-8.63, -3.6, 32.67], [-9.13, -1.39, 31.36], [-8.58, -3.52, 30.09], [-0.19, -0.02, 28.94], [-8.43, -3.71, 27.45], [-6.85, -1.09, 37.76], [-6.41, -3.29, 36.56], [-6.85, -1.09, 35.23], [-6.41, -3.29, 33.97], [-6.85, -1.08, 32.67], [-7.31, 1.14, 31.4], [-6.93, -1.1, 30.14], [-6.31, -3.25, 28.88], [-6.6, -1.1, 27.71], [-5.07, 1.43, 37.76], [-4.63, -0.78, 36.56], [-5.06, 1.43, 35.23], [-4.62, -0.77, 33.97], [-5.06, 1.43, 32.67], [-5.51, 3.65, 31.35], [-5.09, 1.46, 30.16], [-4.56, -0.69, 28.94], [-5.12, 1.39, 27.66], [-11.3, -1.72, 37.76], [-2.84, 1.74, 36.56], [-11.3, -1.71, 35.23], [-2.84, 1.75, 33.97], [-11.29, -1.71, 32.67], [-11.76, 0.51, 31.39], [-11.33, -1.68, 30.03], [-2.83, 1.78, 28.94], [-11.4, -2.14, 27.4], [-9.52, 0.8, 37.76], [-9.08, -1.4, 36.56], [-9.51, 0.8, 35.23], [-9.07, -1.4, 33.97], [-9.51, 0.8, 32.67], [-9.9, 2.97, 31.36], [-9.54, 0.77, 30.06], [-9.12, -1.4, 28.58], [-9.71, 0.88, 27.53], [-7.73, 3.32, 37.76], [-7.29, 1.11, 36.56], [-7.73, 3.32, 35.23], [-7.29, 1.12, 33.97], [-7.72, 3.32, 32.67], [-0.17, -0.1, 31.4], [-7.74, 3.34, 29.98], [-7.32, 1.05, 28.89], [-7.57, 2.77, 27.29], [-13.96, 0.17, 37.76], [-5.51, 3.63, 36.56], [-13.96, 0.17, 35.23], [-5.5, 3.64, 33.97], [-13.96, 0.17, 32.67], [-6.35, -3.32, 31.38], [-13.97, 0.1, 30.09], [-5.6, 3.67, 28.56], [-14.03, 0.44, 27.57], [-4.19, -2.98, 37.76], [-11.74, 0.48, 36.56], [-4.19, -2.97, 35.23], [-11.73, 0.49, 33.97], [-4.18, -2.97, 32.67], [-4.64, -0.78, 31.39], [-12.02, 2.7, 30.02], [-11.77, 0.48, 28.88], [-12.19, 2.33, 27.41]], "largest_force_eV_per_A": 0.049}, "notes_on_the_results": {"warnings": ["BaTiO₃'s bare levels, and so the dipole, are those of its partly filled plane, and may be far from a real surface's. So may the line-up, where the crystals hardly bond.", "The Fermi level has reached r²SCAN's own conduction band, whose carriers hold it back, so the barriers are less sure. The edges are read just behind the relaxed atoms."]}, "run_times": ["structure search with the learned potential PET-MAD and D3 (221 atoms): 593 s on 16 vCPUs (Intel Xeon).", "r²SCAN+rVV10 potentials and edges of a bulk crystal in our DFT code (5 atoms): 8 s on 16 vCPUs (Intel Xeon).", "HSE06 band edges of a bulk crystal in our DFT code (5 atoms): 6 s on 16 vCPUs (AMD EPYC).", "r²SCAN+rVV10 relaxation of a slab in our DFT code, 3 runs (81 to 221 atoms): 130 to 959 s each on 16 vCPUs (Intel Xeon).", "r²SCAN+rVV10 single point of a slab in our DFT code (221 atoms): 476 s on 60 vCPUs (Intel Xeon).", "r²SCAN+rVV10 single point of a slab in our DFT code, 2 runs (81 to 140 atoms): 159 to 227 s each on 16 vCPUs (Intel Xeon)."]}